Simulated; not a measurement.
{"series": "Core-level shifts of the host's atoms around a guest on a site of Hf next to a vacancy of O in hafnon, HfSiO₄", "what_changes": "the guest and the charge, and with them at times the shape or the kind of site", "about": "These values are gathered from the members' own records, and the series may have further members that aren't given here. A pair of members is compared in the methods that have both. The methods disagree on it if two put it in opposite orders, each by more than any stated margin, and it's otherwise too close to tell if one is within that margin. Signs are counted likewise. A percentage is null where the mean size is within the margin. Agreement between methods doesn't show that they're right.", "quantities": [{"quantity": "the O 1s shift of any O that is bonded to H, or else of the defect's own O, or else of the one whose bonds it changes most, or if our count of bonds finds none, of the one within 5.5 Å that has the largest initial-state shift, against its own site in the perfect crystal (or, if it's on none, the mean of the sites), in eV", "methods_and_checks": ["Each is a ΔSCF shift in VASP, with a whole core hole, on r²SCAN's structure in a cell of 180 sites, and is positive for a higher binding energy. A small v is a vacancy. This method missed its lab check: r²SCAN's shifts of hosts' atoms were a mean 56% off those measured for the same bonds at surfaces, at interfaces and in films, mostly too large at charged defects and too small at neutral ones, and its shifts of guests were 89% off. That of Si–H in silicon had the wrong sign, and no metal's line was checked."], "members": [{"member": "La_Hf–v_O(+1)", "note": "The O is on or near a site of its own, 4.2 Å from the nearest part of the defect, and has 2 Si at 1.66 to 1.75 Å and 1 Hf at 2.30 Å.", "r²SCAN": 1.63, "HSE06": 1.63, "PBEsol": 1.51}, {"member": "La_Hf–v_O(-1)", "note": "The O is on or near a site of its own, 2.4 Å from the nearest part of the defect, and has 1 Si at 1.60 Å, 1 Hf at 2.16 Å and 1 La at 2.35 Å.", "r²SCAN": -0.74, "HSE06": -0.74, "PBEsol": -0.71}, {"member": "Ti_Hf–v_O(+2)", "note": "The O is on or near a site of its own, 4.2 Å from the nearest part of the defect, and has 2 Si at 1.65 to 1.76 Å and 1 Hf at 2.29 Å.", "r²SCAN": 1.74, "HSE06": 1.74, "PBEsol": 1.63}, {"member": "Ti_Hf–v_O(0)", "note": "The O is on or near a site of its own, 2.1 Å from the nearest part of the defect, and has 1 Si at 1.66 Å, 1 Ti at 2.06 Å and 1 Hf at 2.22 Å. Another O's initial-state shift in r²SCAN is the other way, -0.15 eV against this one's +0.37.", "r²SCAN": 0.05, "HSE06": 0.09, "PBEsol": 0.04}, {"member": "Y_Hf–v_O(+1)", "note": "The O is on or near a site of its own, 4.2 Å from the nearest part of the defect, and has 2 Si at 1.65 to 1.76 Å and 1 Hf at 2.29 Å.", "r²SCAN": 1.6, "HSE06": 1.61, "PBEsol": 1.49}, {"member": "Y_Hf–v_O(-1)", "note": "The O is on or near a site of its own, 2.2 Å from the nearest part of the defect, and has 1 Si at 1.61 Å, 1 Hf at 2.18 Å and 1 Y at 2.24 Å.", "r²SCAN": -0.66, "HSE06": -0.67, "PBEsol": -0.63}], "agreement": {"margin": 0.1, "all methods": {"on_each_member's_sign": {"agree": 5, "disagree": 0, "too_close_to_tell": 1}, "on_each_pair's_order": {"agree": 13, "disagree": 0, "too_close_to_tell": 2}}, "HSE06 against r²SCAN": {"on_each_member's_sign": {"agree": 5, "disagree": 0, "too_close_to_tell": 1}, "on_each_pair's_order": {"agree": 13, "disagree": 0, "too_close_to_tell": 2}, "mean_difference": 0.00667, "mean_absolute_difference_as_percent_of_the_mean_size": 0.9, "mean_absolute_difference_in_changes_between_members_as_percent_of_their_mean_size": 1.3}, "PBEsol against r²SCAN": {"on_each_member's_sign": {"agree": 5, "disagree": 0, "too_close_to_tell": 1}, "on_each_pair's_order": {"agree": 13, "disagree": 0, "too_close_to_tell": 2}, "mean_difference": -0.0483, "mean_absolute_difference_as_percent_of_the_mean_size": 6.4, "mean_absolute_difference_in_changes_between_members_as_percent_of_their_mean_size": 6.1}}}, {"quantity": "the Hf 4f shift of the defect's own Hf, or else of the one whose bonds it changes most, or if our count of bonds finds none, of the one within 5.5 Å that has the largest initial-state shift, against its own site in the perfect crystal (or, if it's on none, the mean of the sites), in eV", "methods_and_checks": ["Each is a ΔSCF shift in VASP, with a whole core hole, on r²SCAN's structure in a cell of 180 sites, and is positive for a higher binding energy. A small v is a vacancy. This method missed its lab check: r²SCAN's shifts of hosts' atoms were a mean 56% off those measured for the same bonds at surfaces, at interfaces and in films, mostly too large at charged defects and too small at neutral ones, and its shifts of guests were 89% off. That of Si–H in silicon had the wrong sign, and no metal's line was checked. In our tests on a few gas molecules, this PAW file for Hf, with its frozen core, made Hf 4f shifts from the HfO₂ molecule's line about 0.3 eV (19%) larger than all-electron ΔSCF's in PySCF."], "members": [{"member": "La_Hf–v_O(+1)", "note": "The Hf is on or near a site of its own, 2.5 Å from the nearest part of the defect, and has 7 O at 2.03 to 2.40 Å.", "r²SCAN": 0.5, "HSE06": 0.52, "PBEsol": 0.49}, {"member": "La_Hf–v_O(-1)", "note": "The Hf is on or near a site of its own, 2.3 Å from the nearest part of the defect, and has 7 O at 2.07 to 2.26 Å.", "r²SCAN": -0.66, "HSE06": -0.64, "PBEsol": -0.63}, {"member": "Ti_Hf–v_O(+2)", "note": "The Hf is on or near a site of its own, 2.4 Å from the nearest part of the defect, and has 7 O at 2.06 to 2.35 Å.", "r²SCAN": 0.74, "HSE06": 0.77, "PBEsol": 0.74}, {"member": "Y_Hf–v_O(+1)", "note": "The Hf is on or near a site of its own, 2.4 Å from the nearest part of the defect, and has 7 O at 2.05 to 2.38 Å.", "r²SCAN": 0.52, "HSE06": 0.55, "PBEsol": 0.51}, {"member": "Y_Hf–v_O(-1)", "note": "The Hf is on or near a site of its own, 2.3 Å from the nearest part of the defect, and has 7 O at 2.09 to 2.26 Å.", "r²SCAN": -0.66, "HSE06": -0.65, "PBEsol": -0.62}], "agreement": {"margin": 0.1, "all methods": {"on_each_member's_sign": {"agree": 5, "disagree": 0}, "on_each_pair's_order": {"agree": 8, "disagree": 0, "too_close_to_tell": 2}}, "HSE06 against r²SCAN": {"on_each_member's_sign": {"agree": 5, "disagree": 0}, "on_each_pair's_order": {"agree": 8, "disagree": 0, "too_close_to_tell": 2}, "mean_difference": 0.022, "mean_absolute_difference_as_percent_of_the_mean_size": 3.6, "mean_absolute_difference_in_changes_between_members_as_percent_of_their_mean_size": 1.3}, "PBEsol against r²SCAN": {"on_each_member's_sign": {"agree": 5, "disagree": 0}, "on_each_pair's_order": {"agree": 8, "disagree": 0, "too_close_to_tell": 2}, "mean_difference": 0.01, "mean_absolute_difference_as_percent_of_the_mean_size": 2.9, "mean_absolute_difference_in_changes_between_members_as_percent_of_their_mean_size": 3.5}}}, {"quantity": "the Si 2p shift of the defect's own Si, or else of the one whose bonds it changes most, or if our count of bonds finds none, of the one within 5.5 Å that has the largest initial-state shift, against its own site in the perfect crystal (or, if it's on none, the mean of the sites), in eV", "methods_and_checks": ["Each is a ΔSCF shift in VASP, with a whole core hole, on r²SCAN's structure in a cell of 180 sites, and is positive for a higher binding energy. A small v is a vacancy. This method missed its lab check: r²SCAN's shifts of hosts' atoms were a mean 56% off those measured for the same bonds at surfaces, at interfaces and in films, mostly too large at charged defects and too small at neutral ones, and its shifts of guests were 89% off. That of Si–H in silicon had the wrong sign, and no metal's line was checked. In our tests on a few gas molecules, the frozen core of this PAW file for Si made Si 2p shifts about 10% larger than all-electron ΔSCF's in PySCF with bonds to F or Cl, and about 20% with bonds to O."], "members": [{"member": "La_Hf–v_O(+1)", "note": "The Si is on or near a site of its own, 2.5 Å from the nearest part of the defect, and has 4 O at 1.60 to 1.75 Å. It was chosen for its initial-state shift.", "r²SCAN": 0.75, "HSE06": 0.77, "PBEsol": 0.7}, {"member": "La_Hf–v_O(-1)", "note": "The Si is on or near a site of its own, 1.4 Å from the nearest part of the defect, and has 3 O at 1.67 to 1.69 Å.", "r²SCAN": -1.65, "HSE06": -1.6, "PBEsol": -1.45}, {"member": "Ti_Hf–v_O(0)", "note": "The Si is on or near a site of its own, 1.4 Å from the nearest part of the defect, and has 3 O at 1.65 to 1.68 Å.", "r²SCAN": -1.18, "HSE06": -1.14, "PBEsol": -0.99}], "agreement": {"margin": 0.1, "all methods": {"on_each_member's_sign": {"agree": 3, "disagree": 0}, "on_each_pair's_order": {"agree": 3, "disagree": 0}}, "HSE06 against r²SCAN": {"on_each_member's_sign": {"agree": 3, "disagree": 0}, "on_each_pair's_order": {"agree": 3, "disagree": 0}, "mean_difference": 0.0367, "mean_absolute_difference_as_percent_of_the_mean_size": 3.1, "mean_absolute_difference_in_changes_between_members_as_percent_of_their_mean_size": 1.2}, "PBEsol against r²SCAN": {"on_each_member's_sign": {"agree": 3, "disagree": 0}, "on_each_pair's_order": {"agree": 3, "disagree": 0}, "mean_difference": 0.113, "mean_absolute_difference_as_percent_of_the_mean_size": 12.3, "mean_absolute_difference_in_changes_between_members_as_percent_of_their_mean_size": 10.4}}}]}